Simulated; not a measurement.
{"material": "Fm-3m Ag(111) on Cm ScAl₃N₄(010) [wurtzite (11-20)]", "family": "metals on semiconductors and insulators", "design": {"substrate": "ScAl3N4", "film": "Ag", "fit": 1}, "method": "One abrupt interface between two stoichiometric slabs in vacuum, at 0 K, with the film strained to the substrate. Indices are on the axes of each space group's standard setting. Each crystal was relaxed beforehand in r²SCAN+rVV10 in VASP. The learned potential PET-MAD ranked its faces and endings, and with D3 chose the arrangement, and but for magnetic metals and some other magnets set the film's thinning and inner displacements and each slab's far face, which DFT holds as they are. r²SCAN+rVV10 in our DFT code (PAW, 480 eV, dipole correction) relaxed up to 6 Å on each side of the interface, and the same atoms of each slab alone, for up to three pairs of endings. The values are those of the pair with the highest work of separation less the cost of its two cuts, which is the potential's less what the bare slabs gain in DFT. Band edges are those of the unstrained bulk crystals in HSE06, plus any spin–orbit shift from r²SCAN in VASP, lined up by the atoms' potentials in each slab's middle, and followed to the interface along any field there.", "check_against_measurements": {"summary": "The barriers were compared with published measurements on 249 pairs, whatever face was measured and with a pair's two barriers related by its measured gap, and were 0.45 eV off for electrons and 0.53 for holes (root mean square), with the largest misses on wide gaps. Their differences between two substrates under one metal beat predicting none, though for electrons only narrowly without the gaps of over 5 eV, but those between two metals on one substrate didn't: they were 0.44 eV off against 0.38, though 70% of those measured at 0.2 eV or more had the right sign. The works were compared with those of 62 pairs, mostly from liquid drops on ceramics or glass and then raised by 28% (the median by which the solid metals' calculated surface energies exceed their liquids' measured surface tensions), and were 0.76 J/m² too high on average, most of all on nitrides, SiC and diamond, and their differences were worse than predicting none (1.04 against 0.54 J/m²). The dipole is unchecked. Where two metals' barriers were calculated to differ by 0.65 eV or more, the measured difference was typically a third of that, so a ranking of metals is the calculation's, and may not hold in real contacts. The 25 electron barriers that were calculated at 0.6 eV or less, with 1.5 eV or more for holes, were 0.5 eV too low on average. About a fifth of the library was added after this comparison: most of its magnets, ordered alloys and semimetals, every crystal of over 24 atoms, and those with Pr, Nd or a noble gas. Eleven electron barriers with those metals, seven of them Cr's, were then 0.77 eV off, or 0.43 without Cr on BN, which was 2.2 eV too low. Three more were stopped unfinished.", "properties": {"electron barrier": {"bar": "missed, with an error in a change of substrate of 0.63 eV, against a bar of 0.40 and 1.31 for predicting no change", "least_change_taken_as_resolved": "0.65 eV"}, "hole barrier": {"bar": "missed, with an error in a change of substrate of 0.80 eV, against a bar of 0.40 and 1.71 for predicting no change", "least_change_taken_as_resolved": "0.8 eV"}}, "failed": {"a barrier's change between two metals on one substrate": "an error of 0.44 eV, against a bar of 0.40 and 0.38 for predicting no change", "work of separation": "an error in a change of 1.04 J/m², against a bar of 0.45 and 0.54 for predicting no change"}}, "warnings": ["ScAl₃N₄ is a small ordered cell, which stands for a crystal whose mixed atoms are usually disordered. Its gap and band edges may differ from a random one's by a few tenths of an eV.", "Nothing tests how far the two crystals would react in time, or whether this interface could be grown. Other faces, endings or oxygen contents can give very different values."], "caution": "Some of these results are doubtful; see the notes after them.", "substrate": {"formula": "ScAl3N4", "space_group": "Cm", "lattice_lengths_A": [11.554, 3.202, 5.592], "face": "(010)", "cells_in_the_ending": 1, "outer_planes_before_relaxing": "ScAl₃N₄, ScAl₃N₄ at 1.6 Å", "on_the_relaxed_bare_face": "each element's outermost atom lies at a depth of 0.0 Å for Sc, 0.1 Å for N and 0.4 Å for Al", "hse06_gap_eV": 5.04, "r2scan_rvv10_gap_without_spin_orbit_coupling_eV": 4.23, "spin_orbit_coupling_included": false, "bare_ionisation_energy_eV": 6.02, "bare_electron_affinity_eV": 0.98}, "film": {"formula": "Ag", "space_group": "Fm-3m", "lattice_lengths_A": [4.083, 4.083, 4.083], "face": "(111)", "cells_in_the_ending": 1, "outer_planes_before_relaxing": "Ag, Ag at 2.4 Å", "note": "The lattice lengths are the unstrained crystal's, and the bare levels the strained film's.", "bare_work_function_eV": 4.53}, "fit": "8 cells of Ag(111) on 1 of ScAl₃N₄(010), with [10-1] along [001], in 56.5 Å² and 136 atoms; the film is strained by +1.1% and −3.1% in the plane and +1.0% along its normal", "values": {"electron_barrier_eV": 2.59, "hole_barrier_eV": 2.45, "work_of_separation_J_per_m2": 1.1, "shortest_distance_across_A": 2.25, "interface_dipole_eV": 0.96}, "standard_errors": {}, "definitions": {"electron_barrier_eV": "The substrate's conduction edge less the Fermi level.", "hole_barrier_eV": "The Fermi level less the substrate's valence edge.", "work_of_separation_J_per_m2": "The energy to part the interface into two relaxed slabs, with the film still strained.", "shortest_distance_across_A": "The shortest distance between an atom of the substrate and one of the film.", "interface_dipole_eV": "How far joining raises the film's levels against the substrate's, from where a common vacuum level puts them."}, "search": ["the learned potential PET-MAD, with D3's dispersion, relaxed 32 placings, and has a work of separation of 1.23 J/m² for this one", "ScAl₃N₄ ends, before relaxing and in one cell of its face, in ScAl₃N₄, ScAl₃N₄ at 1.6 Å", "ScAl₃N₄'s indices are on its ordered cell's axes, and its (010) is the (11-20) face of its parent wurtzite"], "other_endings": [], "bonding": "shortest distance across 2.25 Å (Ag–N, the film's atom first); contacts within 1.17 times their covalent radii and 0.7 Å of both atoms' shortest: Ag–N 7.1 per nm² at 2.25–2.49 Å, Ag–Sc 5.3 per nm² at 2.74–3.02 Å, Ag–Al 10.6 per nm² at 2.81–3.05 Å", "structure": {"cell_A": [[5.592, 0.0, 0.0], [0.0, 10.111, 0.0], [0.0, 0.0, 43.2]], "symbols": "Sc Al Al Al N N N N Sc Al Al Al N N N N Sc Al Al Al N N N N Sc Al Al Al N N N N Sc Al Al Al N N N N Sc Al Al Al N N N N Sc Al Al Al N N N N Sc Al Al Al N N N N Sc Al Al Al N N N N Sc Al Al Al N N N N Sc Al Al Al N N N N Sc Al Al Al N N N N Ag Ag Ag Ag Ag Ag Ag Ag Ag Ag Ag Ag Ag Ag Ag Ag Ag Ag Ag Ag Ag Ag Ag Ag Ag Ag Ag Ag Ag Ag Ag Ag Ag Ag Ag Ag Ag Ag Ag Ag", "substrate_atoms": 96, "positions_from_the_learned_potential_A": [[2.72, 4.99, 6.78], [4.48, 2.71, 7.36], [3.01, 0.13, 7.23], [4.41, 7.66, 7.26], [4.64, 4.47, 7.06], [2.86, 1.93, 7.15], [4.55, 9.41, 6.86], [2.78, 6.93, 7.14], [0.03, 10.06, 8.45], [1.87, 7.6, 8.6], [5.57, 5.1, 8.55], [1.83, 2.55, 8.6], [2.0, 9.51, 8.59], [0.0, 7.06, 8.61], [1.73, 4.41, 8.47], [0.01, 2.03, 8.65], [2.77, 5.04, 10.13], [4.69, 2.62, 10.24], [2.84, 0.04, 10.2], [4.64, 7.6, 10.22], [4.78, 4.52, 10.2], [2.82, 2.01, 10.2], [4.58, 9.48, 10.13], [2.78, 7.12, 10.22], [0.0, 10.11, 11.79], [1.91, 7.68, 11.79], [0.04, 5.11, 11.79], [1.86, 2.54, 11.79], [2.0, 9.58, 11.79], [0.04, 7.07, 11.79], [1.76, 4.41, 11.79], [0.0, 2.08, 11.79], [2.8, 5.05, 13.39], [4.7, 2.63, 13.39], [2.83, 0.05, 13.39], [4.66, 7.6, 13.39], [4.79, 4.53, 13.39], [2.84, 2.01, 13.39], [4.55, 9.47, 13.39], [2.8, 7.13, 13.39], [0.0, 10.11, 14.99], [1.91, 7.68, 14.99], [0.04, 5.11, 14.99], [1.86, 2.54, 14.99], [2.0, 9.58, 14.99], [0.04, 7.07, 14.99], [1.76, 4.41, 14.99], [0.0, 2.08, 14.99], [2.8, 5.05, 16.59], [4.7, 2.63, 16.59], [2.83, 0.05, 16.59], [4.66, 7.6, 16.59], [4.79, 4.53, 16.59], [2.84, 2.01, 16.59], [4.55, 9.47, 16.59], [2.8, 7.13, 16.59], [0.0, 10.11, 18.19], [1.91, 7.68, 18.19], [0.04, 5.11, 18.19], [1.86, 2.54, 18.19], [2.0, 9.58, 18.19], [0.04, 7.07, 18.19], [1.76, 4.41, 18.19], [0.0, 2.08, 18.19], [2.79, 5.04, 19.81], [4.69, 2.62, 19.77], [2.83, 0.05, 19.78], [4.65, 7.61, 19.77], [4.79, 4.52, 19.79], [2.83, 2.02, 19.79], [4.56, 9.48, 19.81], [2.8, 7.12, 19.77], [5.58, 10.1, 21.43], [1.9, 7.66, 21.33], [0.04, 5.09, 21.37], [1.83, 2.55, 21.35], [1.98, 9.57, 21.36], [0.03, 7.06, 21.36], [1.77, 4.42, 21.46], [5.58, 2.07, 21.36], [2.81, 5.03, 23.11], [4.66, 2.57, 22.96], [2.78, 0.04, 22.97], [4.64, 7.6, 22.94], [4.77, 4.47, 22.98], [2.81, 2.0, 22.96], [4.5, 9.46, 23.04], [2.82, 7.09, 22.93], [5.46, 10.05, 24.71], [1.78, 7.74, 24.31], [0.12, 5.15, 24.42], [1.69, 2.53, 24.37], [1.81, 9.56, 24.45], [0.1, 6.99, 24.39], [1.73, 4.33, 24.7], [5.57, 1.92, 24.44], [0.29, 5.5, 36.42], [0.29, 7.14, 34.03], [1.69, 6.25, 31.67], [0.3, 5.37, 29.26], [0.25, 7.03, 26.81], [4.48, 2.97, 36.42], [4.48, 4.62, 34.03], [0.29, 3.73, 31.67], [4.49, 2.84, 29.29], [4.47, 4.49, 26.91], [3.08, 5.5, 36.42], [3.09, 7.14, 34.03], [4.48, 6.25, 31.67], [3.07, 5.36, 29.3], [3.08, 6.99, 26.85], [1.68, 2.97, 36.42], [1.69, 4.62, 34.03], [3.09, 3.73, 31.67], [1.68, 2.85, 29.27], [1.71, 4.48, 26.93], [0.29, 0.44, 36.42], [0.29, 2.09, 34.03], [1.69, 1.2, 31.67], [0.33, 0.34, 29.32], [0.26, 1.97, 26.89], [4.48, 8.03, 36.42], [4.48, 9.67, 34.03], [0.29, 8.78, 31.67], [4.49, 7.82, 29.36], [4.5, 9.48, 27.21], [3.08, 0.44, 36.42], [3.09, 2.09, 34.03], [4.48, 1.2, 31.67], [3.07, 0.32, 29.36], [3.09, 1.92, 26.91], [1.68, 8.03, 36.42], [1.69, 9.67, 34.03], [3.09, 8.78, 31.67], [1.68, 7.9, 29.22], [1.78, 9.54, 26.86]], "relaxed_positions_A": [[2.72, 4.99, 6.78], [4.48, 2.71, 7.36], [3.01, 0.13, 7.23], [4.41, 7.66, 7.26], [4.64, 4.47, 7.06], [2.86, 1.93, 7.15], [4.55, 9.41, 6.86], [2.78, 6.93, 7.14], [0.03, 10.06, 8.45], [1.87, 7.6, 8.6], [5.57, 5.1, 8.55], [1.83, 2.55, 8.6], [2.0, 9.51, 8.59], [0.0, 7.06, 8.61], [1.73, 4.41, 8.47], [0.01, 2.03, 8.65], [2.77, 5.04, 10.13], [4.69, 2.62, 10.24], [2.84, 0.04, 10.2], [4.64, 7.6, 10.22], [4.78, 4.52, 10.2], [2.82, 2.01, 10.2], [4.58, 9.48, 10.13], [2.78, 7.12, 10.22], [0.0, 10.11, 11.79], [1.91, 7.68, 11.79], [0.04, 5.11, 11.79], [1.86, 2.54, 11.79], [2.0, 9.58, 11.79], [0.04, 7.07, 11.79], [1.76, 4.41, 11.79], [0.0, 2.08, 11.79], [2.8, 5.05, 13.39], [4.7, 2.63, 13.39], [2.83, 0.05, 13.39], [4.66, 7.6, 13.39], [4.79, 4.53, 13.39], [2.84, 2.01, 13.39], [4.55, 9.47, 13.39], [2.8, 7.13, 13.39], [0.0, 10.11, 14.99], [1.91, 7.68, 14.99], [0.04, 5.11, 14.99], [1.86, 2.54, 14.99], [2.0, 9.58, 14.99], [0.04, 7.07, 14.99], [1.76, 4.41, 14.99], [0.0, 2.08, 14.99], [2.8, 5.05, 16.59], [4.7, 2.63, 16.59], [2.83, 0.05, 16.59], [4.66, 7.6, 16.59], [4.79, 4.53, 16.59], [2.84, 2.01, 16.59], [4.55, 9.47, 16.59], [2.8, 7.13, 16.59], [0.0, 10.11, 18.19], [1.91, 7.68, 18.19], [0.04, 5.11, 18.19], [1.86, 2.54, 18.19], [2.0, 9.58, 18.19], [0.04, 7.07, 18.19], [1.76, 4.41, 18.19], [0.0, 2.08, 18.19], [2.79, 5.03, 19.82], [4.7, 2.62, 19.78], [2.83, 0.05, 19.79], [4.66, 7.61, 19.78], [4.79, 4.52, 19.79], [2.83, 2.02, 19.79], [4.57, 9.48, 19.81], [2.8, 7.11, 19.77], [5.58, 10.09, 21.46], [1.9, 7.66, 21.34], [0.03, 5.1, 21.39], [1.83, 2.55, 21.37], [1.98, 9.56, 21.35], [0.03, 7.06, 21.36], [1.77, 4.42, 21.46], [5.58, 2.05, 21.35], [2.79, 5.0, 23.13], [4.66, 2.56, 22.96], [2.77, 0.03, 22.98], [4.64, 7.58, 22.96], [4.77, 4.46, 22.98], [2.81, 1.98, 22.96], [4.48, 9.44, 23.05], [2.82, 7.07, 22.93], [5.43, 10.03, 24.73], [1.79, 7.72, 24.34], [0.09, 5.12, 24.47], [1.7, 2.49, 24.41], [1.78, 9.54, 24.42], [0.12, 6.95, 24.38], [1.71, 4.3, 24.71], [5.58, 1.89, 24.41], [0.27, 5.51, 36.45], [0.27, 7.15, 34.06], [1.67, 6.27, 31.7], [0.28, 5.38, 29.28], [0.23, 7.05, 26.82], [4.46, 2.98, 36.45], [4.47, 4.63, 34.06], [0.27, 3.74, 31.7], [4.47, 2.86, 29.31], [4.46, 4.52, 26.93], [3.06, 5.51, 36.45], [3.07, 7.15, 34.06], [4.47, 6.27, 31.7], [3.06, 5.37, 29.32], [3.05, 7.02, 26.89], [1.67, 2.98, 36.45], [1.67, 4.63, 34.06], [3.07, 3.74, 31.7], [1.67, 2.86, 29.3], [1.69, 4.5, 26.94], [0.27, 0.46, 36.45], [0.27, 2.1, 34.06], [1.67, 1.21, 31.7], [0.31, 0.35, 29.35], [0.23, 1.99, 26.89], [4.46, 8.04, 36.45], [4.47, 9.68, 34.06], [0.27, 8.79, 31.7], [4.46, 7.84, 29.39], [4.48, 9.5, 27.24], [3.06, 0.46, 36.45], [3.07, 2.1, 34.06], [4.47, 1.21, 31.7], [3.06, 0.34, 29.39], [3.06, 1.94, 26.94], [1.67, 8.04, 36.45], [1.67, 9.68, 34.06], [3.07, 8.79, 31.7], [1.65, 7.91, 29.25], [1.76, 9.56, 26.87]], "largest_force_eV_per_A": 0.054}, "notes_on_the_results": {"known_limit": "Against measurements of liquid metals on crystals with a gap, this method's works of separation did worse than predicting no change. They are those of ideal, clean faces, and can be many times the measured ones, above all on diamond, SiC and nitrides. Our DFT code often warns that a k-mesh, which is shifted off Γ, lacks the crystal's symmetry. For 107 bulk crystals with that warning, the HSE06 gaps were within 0.1 eV of VASP's. Its effect on the slabs is untested. "}, "run_times": ["structure search with the learned potential PET-MAD and D3 (136 atoms): 230 s on 16 vCPUs (AMD EPYC).", "r²SCAN+rVV10 potentials and edges of a bulk crystal in our DFT code (8 atoms): 4 s on 16 vCPUs (AMD EPYC).", "HSE06 band edges of a bulk crystal in our DFT code (8 atoms): 8 s on 16 vCPUs (AMD EPYC).", "r²SCAN+rVV10 relaxation of a slab in our DFT code, 3 runs (40 to 136 atoms): 24 to 454 s each on 16 vCPUs (AMD EPYC, Intel Xeon).", "r²SCAN+rVV10 single point of a slab in our DFT code, 3 runs (40 to 136 atoms): 50 to 348 s each on 16 vCPUs (AMD EPYC, Intel Xeon)."]}